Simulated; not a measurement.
{"formula": "Ti2GaAl3", "space_group": "Cmmm", "property": "orbital make-up of the electronic states", "method": {"name": "r²SCAN, with Löwdin's projections of the states", "program": "our DFT code", "known_error": "In our tests on 61 crystals, our DFT code and VASP agreed within 0.05 eV on a centre and 1 point on a share nine times in ten, but another choice of orbitals often changes a share by 10 to 60% of itself, and typically moves a centre by 0.1 eV, or by 0.3 for an early metal's d and 0.7 for a metal's p."}, "notes": ["Our DFT code projects the states on free atoms' orbitals, made orthogonal by Löwdin's method, and our own script averages over energy, so counts and shares are approximate.", "A shell's centre is the mean energy of the middle 80% of its filled states, over all its element's atoms, and its marks are the means around their 10% and 90% points. Its count includes its share of the bonds, so a formally empty shell has one too.", "Energies are from the Fermi level, and states are counted down to −17 eV. A shell may have gaps between its marks, so its centre is a mean and needn't be a level. Weight in a distant band can pull a mark far out, and the centre too.", "Densities of states are of both spins, and are converged to about 5%, except beside narrow peaks and in dips. Those at the Fermi level are averaged over about 0.1 eV, so beside a steep edge they take in its tail.", "The rest of the states lies in shells that aren't named, such as most elements' outer s, or in no orbital, as between the atoms. Most metals' empty p shells aren't projected on, so their neighbours' counts and shares take in part of that weight."], "structure": {"cell": {"a": 3.877, "b": 12.133, "c": 3.987}, "sites": [["Ti", "4i", 0, 0.3451, 0], ["Ga", "2a", 0, 0, 0], ["Al", "2c", 0.5, 0, 0.5], ["Al", "4j", 0, 0.1743, 0.5]], "relaxed_in": "r²SCAN", "starting_structure": "a guess, made by putting other elements into another crystal's structure, and relaxing or resizing it with learned potentials"}, "values": {"filled_shells": {"Ti 3d": {"electrons_per_atom": 3.1, "centre_eV": -1.69, "lower_mark_eV": -4.5, "upper_mark_eV": -0.3}, "Ga 4s": {"electrons_per_atom": 1.1, "centre_eV": -6.93, "lower_mark_eV": -10.0, "upper_mark_eV": -2.5}, "Ga 4p": {"electrons_per_atom": 2.3, "centre_eV": -3.87, "lower_mark_eV": -7.9, "upper_mark_eV": -1.1}, "Al 3p": {"electrons_per_atom": 2.2, "centre_eV": -3.63, "lower_mark_eV": -8.0, "upper_mark_eV": -1.0}}, "states_at_the_fermi_level_per_eV_per_atom": 0.4, "mean_states_per_eV_per_atom_in_ranges_from_the_fermi_level": {"−1.5 to 0 eV": 0.53, "−0.3 to 0 eV": 0.5, "0 to 0.3 eV": 0.33, "0 to 1.5 eV": 0.61}, "shares_at_the_fermi_level_percent": {"Ti 3d": 71, "Al 3p": 15, "Ga 4p": 6, "Ga 4s": 1, "the rest": 7}, "states_at_the_fermi_level_per_eV_per_atom_of_its_element": {"Ti 3d": 0.86, "Ga 4s": 0.029, "Ga 4p": 0.13, "Al 3p": 0.12}}, "ground_state": {"method": "r²SCAN", "program": "our DFT code", "energy_above_hull_meV_per_atom": 1, "magnetic_order": "none"}, "notes_on_the_results": {"notes": ["Within 1.5 eV of the Fermi level the density of states, per eV and atom and averaged over about 0.1 eV, is highest (0.99) at +1.40 eV. Within 1.5 eV of the Fermi level it is lowest (0.32) at +0.20 eV."]}, "run_times": {"this_property": ["Our DFT code, r²SCAN single point with density of states (6 atoms, 900 k-points, 5,508-point k-mesh for the density of states): 16 s on 16 vCPUs (AMD EPYC)."]}}